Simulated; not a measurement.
{"formula": "K2LaAtO6", "space_group": "Fm-3m", "property": "band gap", "method": {"name": "HSE06, without phonons or spin–orbit coupling, but for the values that name the coupling", "program": "dft", "known_error": "In our tests on 150 semiconductors to which it gave 1 to 4 eV, HSE06 missed the measured gap by 0.3 eV on average, and was up to about 1 eV too narrow in ionic ones."}, "notes": ["The change that spin–orbit coupling makes to the gap is from HSE06 made self-consistent with it.", "In our tests on 16 gaps under 4 eV, HSE06 with the coupling was 0.2 eV narrower than measured on average, and it can be 1 eV narrower in an ionic crystal.", "The remaining notes are on the crystal's structure and ground state.", "Nearly all the compounds of At from which the hull is built are copies of like elements' compounds, so a missing competing phase is likelier than usual.", "Spin–orbit coupling, left out unless a result names it, is strong in At. In our r²SCAN tests it raised four astatides' formation energies by 0.2 eV per At atom, lowered KAtF₄'s by as much, and narrowed the astatides' gaps by up to 0.9 eV."], "structure": {"cell": {"a": 8.691}, "sites": [["K", "8c", 0.25, 0.25, 0.25], ["La", "4a", 0, 0, 0], ["At", "4b", 0.5, 0.5, 0.5], ["O", "24e", 0.2708, 0, 0]], "relaxed_in": "r²SCAN", "starting_structure": "a guess, made by putting other elements into another crystal's structure, with its cell estimated from like compounds, by learned potentials and a fit to DFT's volumes"}, "values": {"band_gap_eV": 2.42, "gap_type": "indirect, but nearly direct", "valence_top_at": "Γ", "conduction_bottom_at": "X", "least_direct_gap_eV": 2.45, "least_direct_gap_at": "X", "band_gap_with_spin_orbit_eV": 2.48, "least_direct_gap_with_spin_orbit_eV": 2.51}, "ground_state": {"method": "r²SCAN", "program": "dft", "energy_above_hull_meV_per_atom": 0, "band_gap_eV": 1.38, "band_gap_with_spin_orbit_eV": 1.42, "magnetic_order": "none"}, "run_times": {"this_property": ["HSE06 single point with band energies, 2 runs (10 atoms): 9 s (3×3×3 k-mesh, bands at 1 k-point) and 63 s (5×5×5 k-mesh, bands at 3 k-points) on 16 vCPUs (Intel Xeon).", "HSE06+SOC single point with band energies (10 atoms, 3×3×3 k-mesh, bands at 1 k-point): 79 s on 16 vCPUs (Intel Xeon).", "Together these used 40 vCPU-minutes."]}}